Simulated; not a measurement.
{"formula": "Ca5Si2Te2", "space_group": "Cmce", "property": "orbital make-up of the electronic states", "method": {"name": "r²SCAN+rVV10, with Löwdin's projections of the states", "program": "our DFT code", "known_error": "In our tests on 61 crystals, our DFT code and VASP agreed within 0.05 eV on a centre and 1 point on a share nine times in ten, but another choice of orbitals often changes a share by 10 to 60% of itself, and typically moves a centre by 0.1 eV, or by 0.3 for an early metal's d and 0.7 for a metal's p."}, "notes": ["Our DFT code projects the states on free atoms' orbitals, made orthogonal by Löwdin's method, and our own script averages over energy, so counts and shares are approximate.", "A shell's centre is the mean energy of the middle 80% of its filled states, over all its element's atoms, and its marks are the means around their 10% and 90% points. Its count includes its share of the bonds, so a formally empty shell has one too.", "Energies are from the valence-band top, and states are counted down to −17 eV. A shell may have gaps between its marks, so its centre is a mean and needn't be a level. Weight in a distant band can pull a mark far out, and the centre too.", "The shares of the highest filled and the lowest empty state are means over any states that are degenerate with them. Those within 0.3 eV can differ, since a flatter band nearby can outweigh that state.", "The rest of the states lies in shells that aren't named, such as most elements' outer s, or in no orbital, as between the atoms. Most metals' empty p shells aren't projected on, so their neighbours' counts and shares take in part of that weight.", "The empty d shell of Ca is projected on for the shares, and not for the counts.", "The d shell of Ca is wide enough to take in part of the neighbours' states, so its weight in the filled states can be too high.", "These states are calculated without spin–orbit coupling, which would split Te 5p.", "The remaining notes are on the crystal's structure and ground state.", "Without spin–orbit coupling, a narrow gap in r²SCAN+rVV10 of a compound of Sb, Te, Hg or Tl can be too wide as well as too narrow."], "structure": {"cell": {"a": 15.798, "b": 7.911, "c": 7.924}, "sites": [["Ca", "4a", 0, 0, 0], ["Ca", "16g", 0.1284, 0.171, 0.3299], ["Si", "8f", 0, 0.1133, 0.6128], ["Te", "8d", 0.2059, 0, 0]], "relaxed_in": "r²SCAN+rVV10", "starting_structure": "a guess, made by putting other elements into another crystal's structure, and relaxing or resizing it with learned potentials"}, "values": {"filled_shells": {"Si 3p": {"electrons_per_atom": 4.1, "centre_eV": -1.22, "lower_mark_eV": -3.5, "upper_mark_eV": -0.1}, "Te 5s": {"electrons_per_atom": 1.8, "centre_eV": -11.28, "lower_mark_eV": -11.6, "upper_mark_eV": -10.6}, "Te 5p": {"electrons_per_atom": 5.3, "centre_eV": -2.9, "lower_mark_eV": -3.9, "upper_mark_eV": -1.7}}, "shares_within_0.3_eV_of_the_valence_band_top_percent": {"Si 3p": 54, "Ca 3d": 36, "Te 5p": 4, "the rest": 6}, "shares_within_0.3_eV_of_the_conduction_band_bottom_percent": {"Ca 3d": 68, "Si 3p": 14, "Te 5p": 1, "the rest": 17}, "shares_of_the_highest_filled_state_percent": {"Si 3p": 52, "Ca 3d": 45, "Te 5p": 1, "the rest": 2}, "shares_of_the_lowest_empty_state_percent": {"Ca 3d": 71, "Si 3p": 5, "the rest": 24}}, "ground_state": {"method": "r²SCAN+rVV10", "program": "our DFT code", "energy_above_hull_meV_per_atom": 0, "magnetic_order": "none"}, "run_times": {"this_property": ["Our DFT code, r²SCAN+rVV10 single point with density of states, 2 runs (18 atoms, 4×4×4 k-mesh, 448-point k-mesh for the density of states): 46 to 47 s each on 16 vCPUs (AMD EPYC).", "Of these, the runs added for the analysis of the shells (methods run: r²SCAN+rVV10) used 13 vCPU-minutes.", "Of these, the runs added for the analysis of the band edges (methods run: r²SCAN+rVV10) used 12 vCPU-minutes.", "A calculation may also rest on runs that weren't added for it."]}}